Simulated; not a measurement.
{"formula": "Cu4Ti7S16", "space_group": "R3m", "property": "plasma frequency and Fermi velocity", "method": {"name": "r²SCAN", "program": "The DFT code and BoltzTraP2 26.3.1", "known_error": "In our tests on 28 metals, its plasma frequencies missed the measured ones by 13% in the median and were mostly too high, most of all in the magnets Fe and FeSn, at 1.7 and 2.6 times the measured."}, "notes": ["BoltzTraP2 interpolated the bands from 132 irreducible k-points. The sums over the Fermi surface are at 300 K, without spin–orbit coupling. The plasma frequency is Drude's, unscreened. All electrons are taken to have one mean free path λ, which isn't calculated. Correlations that make electrons heavier are left out.", "The remaining notes are on the crystal's structure and ground state.", "r²SCAN puts Cu's and Ag's filled d levels too high, so such a compound's gap is typically 0.6 to 1.1 eV too narrow, and can close."], "caution": "Some of these results are doubtful; see the notes after them.", "structure": {"cell": {"a": 7.036, "c": 34.608}, "sites": [["Cu", "3a", 0, 0, 0], ["Cu", "3a", 0, 0, 0.1221], ["Cu", "3a", 0, 0, 0.3108], ["Cu", "3a", 0, 0, 0.6218], ["Ti", "3a", 0, 0, 0.8157], ["Ti", "9b", 0.1627, 0.8373, 0.3939], ["Ti", "9b", 0.1677, 0.8323, 0.8944], ["S", "3a", 0, 0, 0.1875], ["S", "3a", 0, 0, 0.4337], ["S", "3a", 0, 0, 0.6879], ["S", "3a", 0, 0, 0.9342], ["S", "9b", 0.1574, 0.8426, 0.7689], ["S", "9b", 0.16, 0.84, 0.2667], ["S", "9b", 0.1726, 0.8274, 0.5203], ["S", "9b", 0.1727, 0.8273, 0.0215]], "relaxed_in": "r²SCAN", "starting_structure": "a guess, made by putting other elements into another crystal's structure, and relaxing or resizing it with learned potentials"}, "values": {"plasma_frequency_eV": 0.48, "rms_fermi_velocity_1e5_m_per_s": 1.48, "resistivity_times_mean_free_path_1e-16_ohm_m2": 379, "lowest_plasma_frequency_eV": 0.42, "highest_plasma_frequency_eV": 0.57, "resistivity_times_mean_free_path_along_best_axis_1e-16_ohm_m2": 276, "resistivity_times_mean_free_path_along_worst_axis_1e-16_ohm_m2": 467}, "ground_state": {"method": "r²SCAN", "program": "dft", "energy_above_hull_meV_per_atom": 0, "magnetic_order": "none"}, "notes_on_the_results": {"notes": ["The plasma frequency is 0.42 eV in the ab plane and 0.57 along c, with a root mean square of 0.48. On their own k-mesh, these sums have 0.072 states per eV and atom at the Fermi level.", "The resistivity times λ is 467 × 10⁻¹⁶ Ω m² in the ab plane and 276 along c, with a harmonic mean of 379.", "In this method it has few carriers, whose number rests on a slight overlap of the bands, so these figures are only rough."]}, "run_times": {"this_property": ["r²SCAN single point with band energies, 5 runs (27 atoms, 108 k-points): from 20 s (bands at 28 k-points) to 2.9 min (bands at 320 k-points) on 16 vCPUs (AMD EPYC), summing to 7.4 min.", "BoltzTraP2, band interpolation and Boltzmann transport, 3 runs (27 atoms, 11 bands): from 3 s (28 irreducible k-points) to 3 s (132 irreducible k-points) on 4 vCPUs (AMD EPYC), summing to 9 s.", "Together these used 2.0 vCPU-hours."]}}